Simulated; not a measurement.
{"series": "Thermal ALD on Mo(111) from MoO2Br2", "what_changes": "the co-reactant", "about": "These values are gathered from the members' own records, and the series may have further members that aren't given here. A pair of members is compared in the methods that have both. The methods disagree on it if two put it in opposite orders, each by more than any stated margin, and it's otherwise too close to tell if one is within that margin. Signs are counted likewise. A percentage is null where the mean size is within the margin. Agreement between methods doesn't show that they're right.", "quantities": [{"quantity": "the lowest temperature at which the film grows, limited or not, in K", "methods_and_checks": ["Our own mean-field simulations of thermal ALD on one face of the film, every 25 °C from 50 to 650 °C, with rate constants from plane-wave DFT: rev-vdW-DF2's structures and vibrations, and each functional's single points. Doses are 10 Pa of the precursor for 2 s and 100 Pa of each co-reactant for 10 s. optB88-vdW is close kin to rev-vdW-DF2, and RPBE has no dispersion, which can give a molecule a false barrier to landing. The model has only the film's own surface and buries free carbon only where a quantity says so, so it can miss the decomposition that ends a real window. It assumes that by-products never return, so that an uphill cycle can run, that a dose of Si or B limits itself, and that just one layer of a compound film can react in a cycle, and mixes freely. It also assumes that H and a co-reactant's own species don't crowd the precursor's, though in DFT's layers they do. Many windows rest on that, so a note gives rev-vdW-DF2's value with shared crowding where it differs. Each cycle has its own list of steps, whose choice can change a carbon-bearing precursor's growth hundreds of times, and decide whether there is any. A full layer can jam, since a step's products need their whole size in it, which can give a false lack of growth. Growth can be very sensitive to those sizes: making one residue 7% smaller cut one cycle's a hundredfold, and giving fragments that differ only in H their own sizes, in place of one, moved some onsets by over 200 K, in several functionals alike. Growth counts as the film's where it's near its composition, the precursor doesn't go on depositing with its residues, and no one foreign solid stays favoured, with over one atom a nm² of its foreign elements on the face, through all the doses (in unlimited growth, the precursor's) of the last cycle, or of most of the last ones where they swing. One usually is after some dose, so a real film may be impure. Growth doesn't count as self-limited where a longer dose of the precursor, or of a co-reactant with Al or Zn, was found to raise the deposit steeply, to several layers. All four functionals put every checked deposition from a halide, a carbonyl or RuO4 too far uphill, by about half of its enthalpy's mean size, so a lack of growth, or etching, may be false even where they agree. This model missed our pass mark against published processes (70% of each outcome right, and temperatures within 50 K, better than guessing their median and 75% in order). So did an earlier version, whose cases guided its changes. It ran at its own doses, on flat faces, and is fitted to no case, but wasn't built blind to any. Growth counted, self-limited or not, at any temperature that the paper tried, unless one foreign solid stayed favoured. The figures are rev-vdW-DF2's. Its new cases are too few for a pass. Of 6 processes that grew the metal, it grew it in 3, but all of those are just old cases with one more dose. In 6 that grew an oxide or a nitride, it grew no metal, but nothing else either. For 7 precursors, its temperatures of decomposition were a mean 219 K from the published ones (42% of the absolute temperature; +162 K with its sign), or 120 K (23%; +40 K) if their carbon can become graphite, against 85 K for guessing their median. Many of the published ones are only upper bounds, and one is disputed. On the old cases, which are no test of the changes, it grew the metal in 19 of the 24 that did (RPBE in 4, and rev-vdW-DF2 in 2 if every adsorbate crowds every other), and wrongly in 3 of the 11 that didn't. It was off by 78 K (16%; +58 K) in 18 lowest reported temperatures of growth, against 47 K for guessing, and by 267 K (50%; +255 K) in 8 of decomposition, or 126 K (24%; +37 K) with graphite, against 86 K. Temperatures outside 50 to 650 °C count as those ends, and without graphite 9 of the 15 precursors didn't decompose below 650 °C. Most of the processes that grew the metal burn the ligands of Ru, Rh or Ir, and none confirms the model's growth from a chloride, or of a silicide or an aluminide. The model also missed our pass mark on published processes for Co, Cu, Ni, Pt, W and four nitrides, with no silicide or aluminide among them. They were listed beforehand, but the model was then changed after runs on closely related cycles, and a few weren't calculated. In rev-vdW-DF2 it grew the metal in 13 of 15 that did (7 if every adsorbate crowds every other, and 4 in RPBE), though two of those were only a Cu precursor's own decomposition. The count stayed at 13 until more of nitrogen's steps were added, which made it 14, but that came after these results had been seen, so the gain is no test. It grew the metal in just 2 of 12 more that had been set aside as poorer tests. It grew a conducting nitride in 2 of 10 that did, and only from 450 °C. Of 28 that gave an oxide, another nitride or nothing, it wrongly grew the conductor in 11 (4 with that crowding), and nothing in 14. With O₂ or O₃ as the only co-reactant, all 12 processes of Co, Cu, Ni and W really gave oxides, but it gave the metal in 7. It was off by a mean 122 K (23% of the absolute temperature; +89 K with its sign) in 11 lowest reported temperatures of growth, most of all on the nitrides, against 79 K for guessing their median. In 11 temperatures of decomposition, many only bounds and none on Cu or Ni, it was off by 264 K (51%; +264 K), or 135 K (26%; +84 K) with graphite, against 66 K. Those figures count as 650 °C the 2 that didn't grow below that, and the 7 that didn't decompose (1 with graphite)."], "members": [{"member": "Al(CH3)3", "note": "None up to 923 K in rev-vdW-DF2, r²SCAN+rVV10 and optB88-vdW. The cycles already deposit from 673 K in RPBE (solid Al2O3), and only the favouring of that solid keeps this from counting. How much of it would form wasn't calculated. MoO2Br or MoO3 leaves as fast as its vapour pressure in the model allows at 475 and 625 to 650 °C in rev-vdW-DF2; 500 to 600 °C in r²SCAN+rVV10; 500 to 575 °C in optB88-vdW. That rate is an upper bound, and the pressure can be several powers of ten off, so any etching, onset or end of growth there is unsure. At 400 °C in RPBE the cycles don't settle, but swing, and their mean is given. Such swings need the model's uniform layer, and may not be real. In rev-vdW-DF2 at 50 to 650 °C the cycles leave over 1.5 units of adsorbed oxide on each nm². Its crowding is from DFT's layers, which from 5 or 6 units a nm² are two storeys of linked oxide, so a real face may go on oxidising. Those curves are unsure among O*, and any oxyhalides keep their footprints. ", "RPBE": 873.0}, {"member": "B2H6", "note": "None up to 923 K in rev-vdW-DF2, r²SCAN+rVV10, optB88-vdW and RPBE. MoO2Br leaves as fast as its vapour pressure in the model allows at 525 to 550 °C in r²SCAN+rVV10; 500 to 525 °C in optB88-vdW. That rate is an upper bound, and the pressure can be several powers of ten off, so any etching, onset or end of growth there is unsure. In rev-vdW-DF2 at 250 to 650 °C the cycles leave over 1.5 units of adsorbed oxide on each nm². Its crowding is from DFT's layers, which from 5 or 6 units a nm² are two storeys of linked oxide, so a real face may go on oxidising. Those curves are unsure among O*, and any oxyhalides keep their footprints. Near or below the simulated amounts of B*, DFT's layers rebuild the face or react, so their saturation is unsure, and a real face may go on reacting."}, {"member": "CH3OH", "note": "None up to 923 K in RPBE. The cycles already deposit from 523 K in rev-vdW-DF2 (solid MoO2), 573 K in r²SCAN+rVV10 (solid MoO2) and 498 K in optB88-vdW (solid MoO2), and only the favouring of that solid keeps this from counting. How much of it would form wasn't calculated. At 325 °C rev-vdW-DF2 favours solid MoO2 after MoO2Br2, by 0.29 eV an atom; and MoC after CH3OH, by 0.21 eV an atom. The model keeps such atoms on top, for another dose to remove, so a real film may be less pure, or that solid. MoO2Br leaves as fast as its vapour pressure in the model allows at 525 to 550 °C in r²SCAN+rVV10; 500 to 525 °C in optB88-vdW. That rate is an upper bound, and the pressure can be several powers of ten off, so any etching, onset or end of growth there is unsure. In rev-vdW-DF2 at 325 to 650 °C the cycles leave over 1.5 units of adsorbed oxide on each nm². Its crowding is from DFT's layers, which from 5 or 6 units a nm² are two storeys of linked oxide, so a real face may go on oxidising. Those curves are unsure among O*, and any oxyhalides keep their footprints. ", "rev-vdW-DF2": 548.0, "r²SCAN+rVV10": 598.0, "optB88-vdW": 548.0}, {"member": "H2", "note": "None up to 923 K in RPBE. With shared crowding, 723 K. The cycles already deposit from 548 K in rev-vdW-DF2 (solid MoO2), 573 K in r²SCAN+rVV10 (solid MoO2) and 573 K in optB88-vdW (solid MoO2), and only the favouring of that solid keeps this from counting. How much of it would form wasn't calculated. At 375 °C rev-vdW-DF2 favours solid MoO2 after MoO2Br2, by 0.28 eV an atom. The model keeps such atoms on top, for another dose to remove, so a real film may be less pure, or that solid. MoO2Br leaves as fast as its vapour pressure in the model allows at 525 to 550 °C in r²SCAN+rVV10; 500 to 525 °C in optB88-vdW. That rate is an upper bound, and the pressure can be several powers of ten off, so any etching, onset or end of growth there is unsure. In rev-vdW-DF2 at 300 to 650 °C the cycles leave over 1.5 units of adsorbed oxide on each nm². Its crowding is from DFT's layers, which from 5 or 6 units a nm² are two storeys of linked oxide, so a real face may go on oxidising. Those curves are unsure among O*, and any oxyhalides keep their footprints. ", "rev-vdW-DF2": 623.0, "r²SCAN+rVV10": 673.0, "optB88-vdW": 748.0}, {"member": "H2O", "note": "None up to 923 K in rev-vdW-DF2, r²SCAN+rVV10, optB88-vdW and RPBE. MoO2Br or MoO3 leaves as fast as its vapour pressure in the model allows at 625 to 650 °C in rev-vdW-DF2; 525 to 550 °C in r²SCAN+rVV10; 500 to 525 °C in optB88-vdW; 300 to 350 °C in RPBE. That rate is an upper bound, and the pressure can be several powers of ten off, so any etching, onset or end of growth there is unsure. Up to 400 °C the film is etched as MoO3 in only some functionals (325 to 400 °C in RPBE), so that may be their error. At 325 °C that gas's vapour pressure is about 1e-17 Pa in rev-vdW-DF2, 1e-21 Pa in r²SCAN+rVV10, 1e-19 Pa in optB88-vdW and 1e-6 Pa in RPBE. In rev-vdW-DF2 at 125 to 650 °C the cycles leave over 1.5 units of adsorbed oxide on each nm². Its crowding is from DFT's layers, which from 5 or 6 units a nm² are two storeys of linked oxide, so a real face may go on oxidising. Those curves are unsure among O*, and any oxyhalides keep their footprints. Near or below the simulated amounts of O*, DFT's layers rebuild the face or react, so their saturation is unsure, and a real face may go on reacting."}, {"member": "HCOOH", "note": "None up to 923 K in rev-vdW-DF2, r²SCAN+rVV10, optB88-vdW and RPBE. With shared crowding, 548 K. The cycles already deposit from 548 K in rev-vdW-DF2 (solid MoO2), 598 K in r²SCAN+rVV10 (solid MoO2) and 498 K in optB88-vdW (solid MoO2), and only the favouring of that solid keeps this from counting. How much of it would form wasn't calculated. MoO2Br or MoO3 leaves as fast as its vapour pressure in the model allows at 625 to 650 °C in rev-vdW-DF2; 525 to 550 °C in r²SCAN+rVV10; 500 to 550 °C in optB88-vdW. That rate is an upper bound, and the pressure can be several powers of ten off, so any etching, onset or end of growth there is unsure. At 275 °C in rev-vdW-DF2 the cycles don't settle, but swing, and their mean is given. Such swings need the model's uniform layer, and may not be real. Up to 400 °C the film is etched as MoO2Br in only some functionals (400 °C in RPBE), so that may be their error. At 400 °C that gas's vapour pressure is about 1e-7 Pa in rev-vdW-DF2, 1e-9 Pa in r²SCAN+rVV10, 1e-8 Pa in optB88-vdW and 1e3 Pa in RPBE. In rev-vdW-DF2 at 300 to 650 °C the cycles leave over 1.5 units of adsorbed oxide on each nm². Its crowding is from DFT's layers, which from 5 or 6 units a nm² are two storeys of linked oxide, so a real face may go on oxidising. Those curves are unsure among O*, and any oxyhalides keep their footprints. "}, {"member": "N2H4", "note": "None up to 923 K in rev-vdW-DF2, optB88-vdW and RPBE. With shared crowding, 598 K. The cycles already deposit from 698 K in rev-vdW-DF2 (solid MoO2), 748 K in r²SCAN+rVV10 (solid MoO2) and 723 K in optB88-vdW (solid MoO2), and only the favouring of that solid keeps this from counting. How much of it would form wasn't calculated. MoO2Br leaves as fast as its vapour pressure in the model allows at 525 to 550 °C in r²SCAN+rVV10; 500 to 525 °C in optB88-vdW. That rate is an upper bound, and the pressure can be several powers of ten off, so any etching, onset or end of growth there is unsure. In rev-vdW-DF2 at 250 to 650 °C the cycles leave over 1.5 units of adsorbed oxide on each nm². Its crowding is from DFT's layers, which from 5 or 6 units a nm² are two storeys of linked oxide, so a real face may go on oxidising. Those curves are unsure among O*, and any oxyhalides keep their footprints. Near or below the simulated amounts of N*, DFT's layers rebuild the face or react, so their saturation is unsure, and a real face may go on reacting.", "r²SCAN+rVV10": 848.0}, {"member": "NH3", "note": "None up to 923 K in rev-vdW-DF2, r²SCAN+rVV10, optB88-vdW and RPBE. With shared crowding, 723 K. The cycles already deposit from 723 K in rev-vdW-DF2 (solid MoO2), 773 K in r²SCAN+rVV10 (solid MoO2) and 748 K in optB88-vdW (solid MoO2), and only the favouring of that solid keeps this from counting. How much of it would form wasn't calculated. MoO2Br leaves as fast as its vapour pressure in the model allows at 525 to 550 °C in r²SCAN+rVV10; 500 to 525 °C in optB88-vdW. That rate is an upper bound, and the pressure can be several powers of ten off, so any etching, onset or end of growth there is unsure. In rev-vdW-DF2 at 250 to 650 °C the cycles leave over 1.5 units of adsorbed oxide on each nm². Its crowding is from DFT's layers, which from 5 or 6 units a nm² are two storeys of linked oxide, so a real face may go on oxidising. Those curves are unsure among O*, and any oxyhalides keep their footprints. Near or below the simulated amounts of N*, DFT's layers rebuild the face or react, so their saturation is unsure, and a real face may go on reacting."}, {"member": "O2", "note": "None up to 923 K in rev-vdW-DF2, r²SCAN+rVV10, optB88-vdW and RPBE. MoO2 or MoO2Br or MoO3 leaves as fast as its vapour pressure in the model allows at 625 to 650 °C in rev-vdW-DF2; 525 to 550 °C in r²SCAN+rVV10; 500 to 525 °C in optB88-vdW; 350 to 375 and 625 to 650 °C in RPBE. That rate is an upper bound, and the pressure can be several powers of ten off, so any etching, onset or end of growth there is unsure. Up to 400 °C the film is etched as MoO3 in only some functionals (350 to 400 °C in RPBE), so that may be their error. At 350 °C that gas's vapour pressure is about 1e-16 Pa in rev-vdW-DF2, 1e-20 Pa in r²SCAN+rVV10, 1e-17 Pa in optB88-vdW and 1e-5 Pa in RPBE. In rev-vdW-DF2 at 300 to 650 °C the cycles leave over 1.5 units of adsorbed oxide on each nm². Its crowding is from DFT's layers, which from 5 or 6 units a nm² are two storeys of linked oxide, so a real face may go on oxidising. Those curves are unsure among O*, and any oxyhalides keep their footprints. Near or below the simulated amounts of O*, DFT's layers rebuild the face or react, so their saturation is unsure, and a real face may go on reacting."}, {"member": "O2 and then H2", "note": "None up to 923 K in RPBE. With shared crowding, none. The cycles already deposit from 648 K in rev-vdW-DF2 (solid MoO2), 673 K in r²SCAN+rVV10 (solid MoO2) and 723 K in optB88-vdW (solid MoO2), and only the favouring of that solid keeps this from counting. How much of it would form wasn't calculated. At 400 °C rev-vdW-DF2 favours solid MoO2 after MoO2Br2, by 0.28 eV an atom; and MoO2 after O2, by 1.51 eV an atom. The model keeps such atoms on top, for another dose to remove, so a real film may be less pure, or that solid. MoO2 or MoO2Br or MoO3 leaves as fast as its vapour pressure in the model allows at 625 to 650 °C in rev-vdW-DF2; 525 to 550 °C in r²SCAN+rVV10; 500 to 525 °C in optB88-vdW; 325 to 350 and 625 to 650 °C in RPBE. That rate is an upper bound, and the pressure can be several powers of ten off, so any etching, onset or end of growth there is unsure. At 400 °C in r²SCAN+rVV10 the cycles don't settle, but swing, and their mean is given. Such swings need the model's uniform layer, and may not be real. Up to 400 °C the film is etched as MoO3 in only some functionals (325 to 400 °C in RPBE), so that may be their error. At 325 °C that gas's vapour pressure is about 1e-17 Pa in rev-vdW-DF2, 1e-21 Pa in r²SCAN+rVV10, 1e-19 Pa in optB88-vdW and 1e-6 Pa in RPBE. In rev-vdW-DF2 at 300 to 650 °C the cycles leave over 1.5 units of adsorbed oxide on each nm². Its crowding is from DFT's layers, which from 5 or 6 units a nm² are two storeys of linked oxide, so a real face may go on oxidising. Those curves are unsure among O*, and any oxyhalides keep their footprints. Near or below the simulated amounts of O*, DFT's layers rebuild the face or react, so their saturation is unsure, and a real face may go on reacting.", "rev-vdW-DF2": 673.0, "r²SCAN+rVV10": 698.0, "optB88-vdW": 773.0}, {"member": "Si2H6", "note": "None up to 923 K in rev-vdW-DF2, r²SCAN+rVV10 and optB88-vdW. The cycles already deposit from 723 K in RPBE (solid SiO2), and only the favouring of that solid keeps this from counting. How much of it would form wasn't calculated. MoO2Br or SiO leaves as fast as its vapour pressure in the model allows at 550 to 650 °C in rev-vdW-DF2; 525 to 550 °C in r²SCAN+rVV10; 500 to 650 °C in optB88-vdW; 425 to 525 °C in RPBE. That rate is an upper bound, and the pressure can be several powers of ten off, so any etching, onset or end of growth there is unsure. In rev-vdW-DF2 at 250 to 625 °C the cycles leave over 1.5 units of adsorbed oxide on each nm². Its crowding is from DFT's layers, which from 5 or 6 units a nm² are two storeys of linked oxide, so a real face may go on oxidising. Those curves are unsure among O*, and any oxyhalides keep their footprints. ", "RPBE": 798.0}, {"member": "SiH4", "note": "None up to 923 K in rev-vdW-DF2, r²SCAN+rVV10 and optB88-vdW. The cycles already deposit from 723 K in RPBE (solid SiO2), and only the favouring of that solid keeps this from counting. How much of it would form wasn't calculated. MoO2Br or SiO leaves as fast as its vapour pressure in the model allows at 550 to 650 °C in rev-vdW-DF2; 525 to 550 °C in r²SCAN+rVV10; 500 to 650 °C in optB88-vdW; 425 to 525 °C in RPBE. That rate is an upper bound, and the pressure can be several powers of ten off, so any etching, onset or end of growth there is unsure. In rev-vdW-DF2 at 250 to 625 °C the cycles leave over 1.5 units of adsorbed oxide on each nm². Its crowding is from DFT's layers, which from 5 or 6 units a nm² are two storeys of linked oxide, so a real face may go on oxidising. Those curves are unsure among O*, and any oxyhalides keep their footprints. ", "RPBE": 798.0}], "agreement": {"margin": 25.0, "all methods but RPBE": {"on_each_member's_sign": {"agree": 3, "disagree": 0}, "on_each_pair's_order": {"agree": 2, "disagree": 0, "too_close_to_tell": 1}}, "all methods": {"on_each_member's_sign": {"agree": 3, "disagree": 0}, "on_each_pair's_order": {"agree": 2, "disagree": 0, "too_close_to_tell": 1}}, "rev-vdW-DF2 against r²SCAN+rVV10": {"on_each_member's_sign": {"agree": 3, "disagree": 0}, "on_each_pair's_order": {"agree": 2, "disagree": 0, "too_close_to_tell": 1}, "mean_difference": -41.7, "mean_absolute_difference_as_percent_of_the_mean_size": 6.3, "mean_absolute_difference_in_changes_between_members_as_percent_of_their_mean_size": 25.0}, "optB88-vdW against r²SCAN+rVV10": {"on_each_member's_sign": {"agree": 3, "disagree": 0}, "on_each_pair's_order": {"agree": 2, "disagree": 0, "too_close_to_tell": 1}, "mean_difference": 33.3, "mean_absolute_difference_as_percent_of_the_mean_size": 10.2, "mean_absolute_difference_in_changes_between_members_as_percent_of_their_mean_size": 125.0}}}, {"quantity": "the width of the film's window of self-limited growth up to 400 °C, in K (25 for each temperature in it)", "methods_and_checks": ["Our own mean-field simulations of thermal ALD on one face of the film, every 25 °C from 50 to 650 °C, with rate constants from plane-wave DFT: rev-vdW-DF2's structures and vibrations, and each functional's single points. Doses are 10 Pa of the precursor for 2 s and 100 Pa of each co-reactant for 10 s. optB88-vdW is close kin to rev-vdW-DF2, and RPBE has no dispersion, which can give a molecule a false barrier to landing. The model has only the film's own surface and buries free carbon only where a quantity says so, so it can miss the decomposition that ends a real window. It assumes that by-products never return, so that an uphill cycle can run, that a dose of Si or B limits itself, and that just one layer of a compound film can react in a cycle, and mixes freely. It also assumes that H and a co-reactant's own species don't crowd the precursor's, though in DFT's layers they do. Many windows rest on that, so a note gives rev-vdW-DF2's value with shared crowding where it differs. Each cycle has its own list of steps, whose choice can change a carbon-bearing precursor's growth hundreds of times, and decide whether there is any. A full layer can jam, since a step's products need their whole size in it, which can give a false lack of growth. Growth can be very sensitive to those sizes: making one residue 7% smaller cut one cycle's a hundredfold, and giving fragments that differ only in H their own sizes, in place of one, moved some onsets by over 200 K, in several functionals alike. Growth counts as the film's where it's near its composition, the precursor doesn't go on depositing with its residues, and no one foreign solid stays favoured, with over one atom a nm² of its foreign elements on the face, through all the doses (in unlimited growth, the precursor's) of the last cycle, or of most of the last ones where they swing. One usually is after some dose, so a real film may be impure. Growth doesn't count as self-limited where a longer dose of the precursor, or of a co-reactant with Al or Zn, was found to raise the deposit steeply, to several layers. All four functionals put every checked deposition from a halide, a carbonyl or RuO4 too far uphill, by about half of its enthalpy's mean size, so a lack of growth, or etching, may be false even where they agree. This model missed our pass mark against published processes (70% of each outcome right, and temperatures within 50 K, better than guessing their median and 75% in order). So did an earlier version, whose cases guided its changes. It ran at its own doses, on flat faces, and is fitted to no case, but wasn't built blind to any. Growth counted, self-limited or not, at any temperature that the paper tried, unless one foreign solid stayed favoured. The figures are rev-vdW-DF2's. Its new cases are too few for a pass. Of 6 processes that grew the metal, it grew it in 3, but all of those are just old cases with one more dose. In 6 that grew an oxide or a nitride, it grew no metal, but nothing else either. For 7 precursors, its temperatures of decomposition were a mean 219 K from the published ones (42% of the absolute temperature; +162 K with its sign), or 120 K (23%; +40 K) if their carbon can become graphite, against 85 K for guessing their median. Many of the published ones are only upper bounds, and one is disputed. On the old cases, which are no test of the changes, it grew the metal in 19 of the 24 that did (RPBE in 4, and rev-vdW-DF2 in 2 if every adsorbate crowds every other), and wrongly in 3 of the 11 that didn't. It was off by 78 K (16%; +58 K) in 18 lowest reported temperatures of growth, against 47 K for guessing, and by 267 K (50%; +255 K) in 8 of decomposition, or 126 K (24%; +37 K) with graphite, against 86 K. Temperatures outside 50 to 650 °C count as those ends, and without graphite 9 of the 15 precursors didn't decompose below 650 °C. Most of the processes that grew the metal burn the ligands of Ru, Rh or Ir, and none confirms the model's growth from a chloride, or of a silicide or an aluminide. The model also missed our pass mark on published processes for Co, Cu, Ni, Pt, W and four nitrides, with no silicide or aluminide among them. They were listed beforehand, but the model was then changed after runs on closely related cycles, and a few weren't calculated. In rev-vdW-DF2 it grew the metal in 13 of 15 that did (7 if every adsorbate crowds every other, and 4 in RPBE), though two of those were only a Cu precursor's own decomposition. The count stayed at 13 until more of nitrogen's steps were added, which made it 14, but that came after these results had been seen, so the gain is no test. It grew the metal in just 2 of 12 more that had been set aside as poorer tests. It grew a conducting nitride in 2 of 10 that did, and only from 450 °C. Of 28 that gave an oxide, another nitride or nothing, it wrongly grew the conductor in 11 (4 with that crowding), and nothing in 14. With O₂ or O₃ as the only co-reactant, all 12 processes of Co, Cu, Ni and W really gave oxides, but it gave the metal in 7. It was off by a mean 122 K (23% of the absolute temperature; +89 K with its sign) in 11 lowest reported temperatures of growth, most of all on the nitrides, against 79 K for guessing their median. In 11 temperatures of decomposition, many only bounds and none on Cu or Ni, it was off by 264 K (51%; +264 K), or 135 K (26%; +84 K) with graphite, against 66 K. Those figures count as 650 °C the 2 that didn't grow below that, and the 7 that didn't decompose (1 with graphite)."], "members": [{"member": "Al(CH3)3", "note": "MoO2Br or MoO3 leaves as fast as its vapour pressure in the model allows at 475 and 625 to 650 °C in rev-vdW-DF2; 500 to 600 °C in r²SCAN+rVV10; 500 to 575 °C in optB88-vdW. That rate is an upper bound, and the pressure can be several powers of ten off, so any etching, onset or end of growth there is unsure. At 400 °C in RPBE the cycles don't settle, but swing, and their mean is given. Such swings need the model's uniform layer, and may not be real. In rev-vdW-DF2 at 50 to 650 °C the cycles leave over 1.5 units of adsorbed oxide on each nm². Its crowding is from DFT's layers, which from 5 or 6 units a nm² are two storeys of linked oxide, so a real face may go on oxidising. Those curves are unsure among O*, and any oxyhalides keep their footprints. ", "rev-vdW-DF2": 0.0, "r²SCAN+rVV10": 0.0, "optB88-vdW": 0.0, "RPBE": 0.0}, {"member": "B2H6", "note": "MoO2Br leaves as fast as its vapour pressure in the model allows at 525 to 550 °C in r²SCAN+rVV10; 500 to 525 °C in optB88-vdW. That rate is an upper bound, and the pressure can be several powers of ten off, so any etching, onset or end of growth there is unsure. In rev-vdW-DF2 at 250 to 650 °C the cycles leave over 1.5 units of adsorbed oxide on each nm². Its crowding is from DFT's layers, which from 5 or 6 units a nm² are two storeys of linked oxide, so a real face may go on oxidising. Those curves are unsure among O*, and any oxyhalides keep their footprints. Near or below the simulated amounts of B*, DFT's layers rebuild the face or react, so their saturation is unsure, and a real face may go on reacting.", "rev-vdW-DF2": 0.0, "r²SCAN+rVV10": 0.0, "optB88-vdW": 0.0, "RPBE": 0.0}, {"member": "CH3OH", "note": "With shared crowding, 150 K. At 325 °C rev-vdW-DF2 favours solid MoO2 after MoO2Br2, by 0.29 eV an atom; and MoC after CH3OH, by 0.21 eV an atom. The model keeps such atoms on top, for another dose to remove, so a real film may be less pure, or that solid. MoO2Br leaves as fast as its vapour pressure in the model allows at 525 to 550 °C in r²SCAN+rVV10; 500 to 525 °C in optB88-vdW. That rate is an upper bound, and the pressure can be several powers of ten off, so any etching, onset or end of growth there is unsure. In rev-vdW-DF2 at 325 to 650 °C the cycles leave over 1.5 units of adsorbed oxide on each nm². Its crowding is from DFT's layers, which from 5 or 6 units a nm² are two storeys of linked oxide, so a real face may go on oxidising. Those curves are unsure among O*, and any oxyhalides keep their footprints. ", "rev-vdW-DF2": 125.0, "r²SCAN+rVV10": 50.0, "optB88-vdW": 100.0, "RPBE": 0.0}, {"member": "H2", "note": "With shared crowding, 0 K. At 375 °C rev-vdW-DF2 favours solid MoO2 after MoO2Br2, by 0.28 eV an atom. The model keeps such atoms on top, for another dose to remove, so a real film may be less pure, or that solid. MoO2Br leaves as fast as its vapour pressure in the model allows at 525 to 550 °C in r²SCAN+rVV10; 500 to 525 °C in optB88-vdW. That rate is an upper bound, and the pressure can be several powers of ten off, so any etching, onset or end of growth there is unsure. In rev-vdW-DF2 at 300 to 650 °C the cycles leave over 1.5 units of adsorbed oxide on each nm². Its crowding is from DFT's layers, which from 5 or 6 units a nm² are two storeys of linked oxide, so a real face may go on oxidising. Those curves are unsure among O*, and any oxyhalides keep their footprints. ", "rev-vdW-DF2": 75.0, "r²SCAN+rVV10": 25.0, "optB88-vdW": 0.0, "RPBE": 0.0}, {"member": "H2O", "note": "MoO2Br or MoO3 leaves as fast as its vapour pressure in the model allows at 625 to 650 °C in rev-vdW-DF2; 525 to 550 °C in r²SCAN+rVV10; 500 to 525 °C in optB88-vdW; 300 to 350 °C in RPBE. That rate is an upper bound, and the pressure can be several powers of ten off, so any etching, onset or end of growth there is unsure. Up to 400 °C the film is etched as MoO3 in only some functionals (325 to 400 °C in RPBE), so that may be their error. At 325 °C that gas's vapour pressure is about 1e-17 Pa in rev-vdW-DF2, 1e-21 Pa in r²SCAN+rVV10, 1e-19 Pa in optB88-vdW and 1e-6 Pa in RPBE. In rev-vdW-DF2 at 125 to 650 °C the cycles leave over 1.5 units of adsorbed oxide on each nm². Its crowding is from DFT's layers, which from 5 or 6 units a nm² are two storeys of linked oxide, so a real face may go on oxidising. Those curves are unsure among O*, and any oxyhalides keep their footprints. Near or below the simulated amounts of O*, DFT's layers rebuild the face or react, so their saturation is unsure, and a real face may go on reacting.", "rev-vdW-DF2": 0.0, "r²SCAN+rVV10": 0.0, "optB88-vdW": 0.0, "RPBE": 0.0}, {"member": "HCOOH", "note": "With shared crowding, 150 K. MoO2Br or MoO3 leaves as fast as its vapour pressure in the model allows at 625 to 650 °C in rev-vdW-DF2; 525 to 550 °C in r²SCAN+rVV10; 500 to 550 °C in optB88-vdW. That rate is an upper bound, and the pressure can be several powers of ten off, so any etching, onset or end of growth there is unsure. At 275 °C in rev-vdW-DF2 the cycles don't settle, but swing, and their mean is given. Such swings need the model's uniform layer, and may not be real. Up to 400 °C the film is etched as MoO2Br in only some functionals (400 °C in RPBE), so that may be their error. At 400 °C that gas's vapour pressure is about 1e-7 Pa in rev-vdW-DF2, 1e-9 Pa in r²SCAN+rVV10, 1e-8 Pa in optB88-vdW and 1e3 Pa in RPBE. In rev-vdW-DF2 at 300 to 650 °C the cycles leave over 1.5 units of adsorbed oxide on each nm². Its crowding is from DFT's layers, which from 5 or 6 units a nm² are two storeys of linked oxide, so a real face may go on oxidising. Those curves are unsure among O*, and any oxyhalides keep their footprints. ", "rev-vdW-DF2": 0.0, "r²SCAN+rVV10": 0.0, "optB88-vdW": 0.0, "RPBE": 0.0}, {"member": "N2H4", "note": "With shared crowding, 100 K. MoO2Br leaves as fast as its vapour pressure in the model allows at 525 to 550 °C in r²SCAN+rVV10; 500 to 525 °C in optB88-vdW. That rate is an upper bound, and the pressure can be several powers of ten off, so any etching, onset or end of growth there is unsure. In rev-vdW-DF2 at 250 to 650 °C the cycles leave over 1.5 units of adsorbed oxide on each nm². Its crowding is from DFT's layers, which from 5 or 6 units a nm² are two storeys of linked oxide, so a real face may go on oxidising. Those curves are unsure among O*, and any oxyhalides keep their footprints. Near or below the simulated amounts of N*, DFT's layers rebuild the face or react, so their saturation is unsure, and a real face may go on reacting.", "rev-vdW-DF2": 0.0, "r²SCAN+rVV10": 0.0, "optB88-vdW": 0.0, "RPBE": 0.0}, {"member": "NH3", "note": "MoO2Br leaves as fast as its vapour pressure in the model allows at 525 to 550 °C in r²SCAN+rVV10; 500 to 525 °C in optB88-vdW. That rate is an upper bound, and the pressure can be several powers of ten off, so any etching, onset or end of growth there is unsure. In rev-vdW-DF2 at 250 to 650 °C the cycles leave over 1.5 units of adsorbed oxide on each nm². Its crowding is from DFT's layers, which from 5 or 6 units a nm² are two storeys of linked oxide, so a real face may go on oxidising. Those curves are unsure among O*, and any oxyhalides keep their footprints. Near or below the simulated amounts of N*, DFT's layers rebuild the face or react, so their saturation is unsure, and a real face may go on reacting.", "rev-vdW-DF2": 0.0, "r²SCAN+rVV10": 0.0, "optB88-vdW": 0.0, "RPBE": 0.0}, {"member": "O2", "note": "MoO2 or MoO2Br or MoO3 leaves as fast as its vapour pressure in the model allows at 625 to 650 °C in rev-vdW-DF2; 525 to 550 °C in r²SCAN+rVV10; 500 to 525 °C in optB88-vdW; 350 to 375 and 625 to 650 °C in RPBE. That rate is an upper bound, and the pressure can be several powers of ten off, so any etching, onset or end of growth there is unsure. Up to 400 °C the film is etched as MoO3 in only some functionals (350 to 400 °C in RPBE), so that may be their error. At 350 °C that gas's vapour pressure is about 1e-16 Pa in rev-vdW-DF2, 1e-20 Pa in r²SCAN+rVV10, 1e-17 Pa in optB88-vdW and 1e-5 Pa in RPBE. In rev-vdW-DF2 at 300 to 650 °C the cycles leave over 1.5 units of adsorbed oxide on each nm². Its crowding is from DFT's layers, which from 5 or 6 units a nm² are two storeys of linked oxide, so a real face may go on oxidising. Those curves are unsure among O*, and any oxyhalides keep their footprints. Near or below the simulated amounts of O*, DFT's layers rebuild the face or react, so their saturation is unsure, and a real face may go on reacting.", "rev-vdW-DF2": 0.0, "r²SCAN+rVV10": 0.0, "optB88-vdW": 0.0, "RPBE": 0.0}, {"member": "O2 and then H2", "note": "With shared crowding, 0 K. At 400 °C rev-vdW-DF2 favours solid MoO2 after MoO2Br2, by 0.28 eV an atom; and MoO2 after O2, by 1.51 eV an atom. The model keeps such atoms on top, for another dose to remove, so a real film may be less pure, or that solid. MoO2 or MoO2Br or MoO3 leaves as fast as its vapour pressure in the model allows at 625 to 650 °C in rev-vdW-DF2; 525 to 550 °C in r²SCAN+rVV10; 500 to 525 °C in optB88-vdW; 325 to 350 and 625 to 650 °C in RPBE. That rate is an upper bound, and the pressure can be several powers of ten off, so any etching, onset or end of growth there is unsure. At 400 °C in r²SCAN+rVV10 the cycles don't settle, but swing, and their mean is given. Such swings need the model's uniform layer, and may not be real. Up to 400 °C the film is etched as MoO3 in only some functionals (325 to 400 °C in RPBE), so that may be their error. At 325 °C that gas's vapour pressure is about 1e-17 Pa in rev-vdW-DF2, 1e-21 Pa in r²SCAN+rVV10, 1e-19 Pa in optB88-vdW and 1e-6 Pa in RPBE. In rev-vdW-DF2 at 300 to 650 °C the cycles leave over 1.5 units of adsorbed oxide on each nm². Its crowding is from DFT's layers, which from 5 or 6 units a nm² are two storeys of linked oxide, so a real face may go on oxidising. Those curves are unsure among O*, and any oxyhalides keep their footprints. Near or below the simulated amounts of O*, DFT's layers rebuild the face or react, so their saturation is unsure, and a real face may go on reacting.", "rev-vdW-DF2": 25.0, "r²SCAN+rVV10": 0.0, "optB88-vdW": 0.0, "RPBE": 0.0}, {"member": "Si2H6", "note": "MoO2Br or SiO leaves as fast as its vapour pressure in the model allows at 550 to 650 °C in rev-vdW-DF2; 525 to 550 °C in r²SCAN+rVV10; 500 to 650 °C in optB88-vdW; 425 to 525 °C in RPBE. That rate is an upper bound, and the pressure can be several powers of ten off, so any etching, onset or end of growth there is unsure. In rev-vdW-DF2 at 250 to 625 °C the cycles leave over 1.5 units of adsorbed oxide on each nm². Its crowding is from DFT's layers, which from 5 or 6 units a nm² are two storeys of linked oxide, so a real face may go on oxidising. Those curves are unsure among O*, and any oxyhalides keep their footprints. ", "rev-vdW-DF2": 0.0, "r²SCAN+rVV10": 0.0, "optB88-vdW": 0.0, "RPBE": 0.0}, {"member": "SiH4", "note": "MoO2Br or SiO leaves as fast as its vapour pressure in the model allows at 550 to 650 °C in rev-vdW-DF2; 525 to 550 °C in r²SCAN+rVV10; 500 to 650 °C in optB88-vdW; 425 to 525 °C in RPBE. That rate is an upper bound, and the pressure can be several powers of ten off, so any etching, onset or end of growth there is unsure. In rev-vdW-DF2 at 250 to 625 °C the cycles leave over 1.5 units of adsorbed oxide on each nm². Its crowding is from DFT's layers, which from 5 or 6 units a nm² are two storeys of linked oxide, so a real face may go on oxidising. Those curves are unsure among O*, and any oxyhalides keep their footprints. ", "rev-vdW-DF2": 0.0, "r²SCAN+rVV10": 0.0, "optB88-vdW": 0.0, "RPBE": 0.0}], "agreement": {"margin": 25.0, "all methods but RPBE": {"on_each_member's_sign": {"agree": 1, "disagree": 0, "too_close_to_tell": 11}, "on_each_pair's_order": {"agree": 10, "disagree": 0, "too_close_to_tell": 56}}, "all methods": {"on_each_member's_sign": {"agree": 0, "disagree": 0, "too_close_to_tell": 12}, "on_each_pair's_order": {"agree": 0, "disagree": 0, "too_close_to_tell": 66}}, "r²SCAN+rVV10 against rev-vdW-DF2": {"on_each_member's_sign": {"agree": 1, "disagree": 0, "too_close_to_tell": 11}, "on_each_pair's_order": {"agree": 10, "disagree": 0, "too_close_to_tell": 56}, "mean_difference": -12.5, "mean_absolute_difference_as_percent_of_the_mean_size": null, "mean_absolute_difference_in_changes_between_members_as_percent_of_their_mean_size": 65.2}, "optB88-vdW against rev-vdW-DF2": {"on_each_member's_sign": {"agree": 1, "disagree": 0, "too_close_to_tell": 11}, "on_each_pair's_order": {"agree": 11, "disagree": 0, "too_close_to_tell": 55}, "mean_difference": -10.4, "mean_absolute_difference_as_percent_of_the_mean_size": null, "mean_absolute_difference_in_changes_between_members_as_percent_of_their_mean_size": 55.1}, "RPBE against rev-vdW-DF2": {"on_each_member's_sign": {"agree": 0, "disagree": 0, "too_close_to_tell": 12}, "on_each_pair's_order": {"agree": 0, "disagree": 0, "too_close_to_tell": 66}, "mean_difference": -18.8, "mean_absolute_difference_as_percent_of_the_mean_size": null, "mean_absolute_difference_in_changes_between_members_as_percent_of_their_mean_size": 100.0}}}]}